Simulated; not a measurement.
{"material": "amorphous Ge₂₂Se₆₂.₄Te₁₅.₆", "family": "chalcogenide glasses", "design": {"Ge": 22, "As": 0, "Sb": 0, "Si": 0, "Ga": 0, "chalcogens": {"Se": 80, "Te": 20}}, "nominal_atomic_percent": {"Ge": 22, "Se": 62.4, "Te": 15.6}, "method": "One small cell of this glass, which a learned potential quenched from the melt. r²SCAN-D3 in the DFT code relaxed the atoms without spin, in a cell whose volume the potential had set, and HSE06 was run on the result. A gap lies between a cell's highest filled and lowest empty levels at Γ. The gap without tail states leaves about four orbitals per hundred atoms out of each band. The formation energy is from the elements' crystals, with no correction. The quench is many orders of magnitude faster than any real melt's, and the glass has no hydrogen or pores, so a deposited film may be denser or lighter. This composition may crystallise or unmix when it is really melted. In tests r²SCAN-D3 lowered the potential's resting cells by 20 to 75 meV/atom, so the potential's structures are approximate.", "check_against_measurements": "None of these values has been checked against measurements.", "atoms_in_the_cell": {"Ge": 18, "Se": 51, "Te": 13}, "shows_crystalline_order": false, "formation_energy_ev_per_atom": -0.08, "r2scan_gap_ev": 0.731, "r2scan_gap_without_tail_states_ev": 1.402, "hse06_gap_ev": 1.17, "hse06_gap_without_tail_states_ev": 1.908, "relaxation": {"converged": true, "steps": 20, "energy_change_ev": -3.123, "largest_force_left_ev_per_angstrom": 0.045}, "structure_from_the_learned_potential": {"cubic_cell_side_angstrom": 13.975, "positions_angstrom": {"Ge": [[12.249, 11.333, 12.212], [11.928, 3.934, 9.125], [8.688, 2.269, 0.793], [12.943, 6.09, 6.155], [5.038, 3.149, 9.654], [1.049, 8.375, 6.308], [7.376, 3.069, 12.038], [7.003, 2.786, 3.948], [6.377, 13.016, 4.964], [9.836, 10.795, 10.293], [11.473, 12.522, 8.321], [4.296, 10.369, 7.367], [4.0, 0.565, 7.552], [6.46, 9.902, 4.715], [9.566, 6.22, 6.989], [7.903, 9.258, 1.609], [3.506, 8.809, 12.1], [1.306, 7.03, 10.959]], "Se": [[1.595, 9.394, 10.774], [1.139, 10.51, 5.228], [8.836, 8.732, 9.737], [10.1, 9.207, 2.518], [5.416, 8.576, 10.698], [2.537, 1.171, 2.673], [10.554, 13.889, 5.228], [12.121, 3.883, 1.015], [4.994, 4.026, 3.502], [4.639, 11.442, 4.402], [1.911, 5.804, 9.021], [13.299, 9.631, 13.511], [3.437, 2.513, 4.443], [12.288, 10.649, 9.787], [9.899, 11.349, 12.589], [0.675, 6.724, 4.632], [7.634, 8.079, 13.55], [10.787, 1.843, 9.282], [12.697, 0.511, 8.83], [7.787, 3.152, 6.201], [7.332, 11.577, 1.439], [1.3, 12.946, 13.378], [13.141, 13.508, 12.581], [13.042, 8.0, 7.597], [9.627, 3.205, 12.788], [9.17, 12.57, 8.889], [10.169, 5.527, 9.195], [7.383, 5.465, 6.308], [6.468, 1.992, 13.974], [6.229, 8.844, 6.804], [9.823, 0.226, 1.269], [4.04, 2.934, 7.53], [6.635, 0.568, 3.166], [5.912, 5.354, 9.576], [6.409, 8.185, 3.101], [12.944, 10.728, 1.595], [6.261, 13.81, 7.199], [2.325, 13.896, 5.97], [2.823, 6.633, 12.752], [3.489, 3.099, 11.486], [6.938, 1.772, 10.086], [1.49, 11.928, 7.068], [3.949, 10.159, 0.054], [13.04, 6.443, 11.548], [8.224, 11.484, 4.834], [8.81, 3.713, 2.674], [11.744, 12.008, 6.019], [10.881, 5.748, 5.053], [6.608, 5.341, 11.814], [13.309, 4.121, 11.101], [3.342, 13.741, 9.709]], "Te": [[13.539, 3.752, 7.099], [0.418, 4.521, 1.949], [12.333, 1.555, 4.466], [1.729, 1.699, 10.296], [10.009, 7.329, 12.97], [5.19, 10.983, 9.901], [10.875, 6.944, 1.571], [2.051, 2.701, 0.695], [9.488, 8.833, 7.256], [5.924, 11.57, 13.278], [12.143, 1.262, 1.653], [0.94, 12.349, 1.86], [3.177, 7.735, 7.685]]}}, "structure_relaxed_by_dft": {"cubic_cell_side_angstrom": 13.975, "positions_angstrom": {"Ge": [[12.338, 11.523, 12.165], [12.214, 3.82, 9.048], [8.673, 1.969, 0.904], [13.094, 6.14, 6.124], [5.095, 3.128, 9.707], [1.331, 8.239, 6.464], [7.328, 2.76, 12.206], [7.091, 2.866, 4.035], [6.134, 12.904, 4.806], [9.929, 10.728, 10.257], [11.578, 12.41, 8.042], [4.436, 10.729, 7.402], [3.822, 0.41, 7.644], [6.176, 9.866, 4.39], [9.662, 6.089, 7.068], [8.061, 9.457, 1.41], [3.557, 9.126, 11.937], [1.478, 7.093, 10.989]], "Se": [[1.64, 9.418, 10.508], [1.021, 10.413, 5.457], [8.936, 8.622, 9.873], [10.222, 9.593, 2.303], [5.519, 8.713, 10.716], [2.68, 1.881, 2.514], [10.371, 13.697, 5.509], [11.626, 4.285, 1.017], [5.286, 4.422, 3.626], [4.414, 11.483, 4.044], [2.082, 5.698, 9.174], [13.548, 9.864, 13.384], [3.373, 3.27, 4.277], [12.323, 10.651, 9.749], [9.972, 11.47, 12.499], [0.733, 6.877, 4.563], [7.854, 8.072, 13.456], [11.522, 1.62, 9.694], [12.999, 0.33, 8.367], [7.859, 3.005, 6.314], [7.117, 11.665, 1.288], [1.317, 13.057, 13.116], [13.127, 13.735, 12.477], [13.296, 7.858, 7.737], [9.617, 2.766, 12.826], [9.308, 12.466, 8.749], [10.282, 5.177, 9.177], [7.481, 5.332, 6.443], [6.405, 1.786, 0.181], [5.794, 8.853, 6.471], [9.532, 13.842, 1.577], [4.158, 2.76, 7.561], [6.018, 0.796, 3.397], [6.19, 5.239, 9.805], [6.568, 8.187, 2.82], [12.969, 11.05, 1.345], [5.903, 13.216, 7.207], [2.089, 13.914, 6.055], [2.921, 7.041, 12.888], [3.514, 3.022, 11.519], [6.886, 1.616, 10.178], [1.169, 12.042, 7.168], [3.771, 10.928, 13.475], [13.212, 6.525, 11.603], [7.984, 11.435, 4.66], [8.924, 3.563, 2.656], [11.621, 11.733, 5.78], [10.962, 5.918, 5.093], [6.259, 4.913, 12.131], [13.21, 4.214, 11.216], [3.153, 13.615, 9.795]], "Te": [[13.712, 3.732, 6.949], [13.267, 3.982, 2.875], [12.055, 1.527, 4.479], [1.721, 1.698, 10.307], [10.289, 7.412, 13.097], [5.832, 11.02, 9.716], [10.938, 7.03, 1.748], [1.265, 3.351, 1.029], [9.509, 8.659, 7.369], [6.113, 11.81, 12.976], [11.995, 0.304, 2.014], [1.101, 12.583, 1.625], [3.459, 7.298, 7.739]]}}, "run_times": ["a learned potential's quench at 0.5 K/ps in LAMMPS, 4 melts to a run, 4 runs (399 to 401 atoms): 4,553 to 5,691 s each on 4 vCPUs (AMD EPYC, Intel Xeon).", "a learned potential's quench of 6 small cells in LAMMPS (82 atoms): 196 s on 4 vCPUs (AMD EPYC).", "r²SCAN-D3 relaxation, 6 runs (78 to 82 atoms): 207 to 621 s each on 16 vCPUs (AMD EPYC, Intel Xeon).", "r²SCAN-D3 single point, 6 runs (78 to 82 atoms): 10 to 16 s each on 16 vCPUs (AMD EPYC, Intel Xeon).", "HSE06 single point, 6 runs (78 to 82 atoms): 33 to 109 s each on 16 vCPUs (AMD EPYC, Intel Xeon)."]}